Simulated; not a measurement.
{"subject": "Diffusion of the O interstitial, at charge -2, along the (-111) twin boundary of ZrO2 (monoclinic)", "series": ["Interstitials diffusing along the (-111) twin boundary of ZrO2 (monoclinic), in which the moving element or its charge changes", "Diffusion of the O interstitial, at charge -2, along grain boundaries of ZrO2 (monoclinic), in which the boundary changes"], "method": "Plane-wave PAW r²SCAN, at a cutoff of 540 eV, with no spin–orbit coupling, zero-point energy, tunnelling or entropy. The periodic cell has 360 sites and one defect, 12.0 Å from its images. Its size is fixed, as are the atoms at its second boundary, 17.1 Å away on one side and 14.5 Å on the other side. The perfect crystal's cell has 240 sites, and meshes that are about as dense. A learned potential proposed the defect's forms and the hops between them, some of several atoms at once, within about 4.5 Å of the boundary. An optimiser of ours then relaxed on r²SCAN's forces the forms that might be lowest, and the forms and saddles of the lowest routes, aiming at 0.03 eV/Å, on 2 k-points and with a Gaussian smearing of 0.01 eV. Those runs had no spin. Hops in which atoms pass from site to site in a ring round the cell were left out. Each relaxed hop was traced from end to end, in steps that move no atom by more than about 0.7 Å, so a short one may have no points but its ends and its top. No frequencies were calculated. Each energy is a single point on 2 k-points, with a search for lower electronic states, extrapolated from a smearing of 0.01 eV. In the hybrids that search is the program's lighter one. The other methods are such single points on r²SCAN's deciding structures, on 2 k-points, scaled to their own volume of ZrO2: HSE06 (510 eV, lengths × 0.9964), DD-PBE0 (510 eV, lengths × 0.998) and PBEsol (510 eV, lengths × 0.9955). Lengths, charges and moments are r²SCAN's. DD-PBE0 is a dielectric-dependent hybrid, whose share of exact exchange, 0.206, is one over r²SCAN's electronic permittivity of the host. The cell's charge is fixed, on a uniform background, with no correction for its images. Levels are means over the k-points, counted from the perfect crystal's valence edge. One with little share near the defect is the host's. The cell's charge bends the bands, and so shifts them by tenths of an eV or more. A route is a chain of hops that carries the defect on without end, at least partly along the named direction, and its migration barrier is its highest point over that defect's lowest form. Of the host's atoms only O was sent from site to site, so forms and routes with antisites weren't sought, though any that turned up count. They could raise or lower the barrier. The clean boundary has the crystal's composition, and a strongly bound defect may mean that a real one doesn't. Each migration barrier counts from the lowest state in its own cell, so where the boundary binds the mover it can have a higher one than the crystal and still carry more.", "known_errors": "In random cases with a gap, a second search, twice as hard and on another potential, changed the easiest direction's value by 0.14 eV on average (10% of the mean value), and by over 0.1 eV in 2 of 12, and the other direction's by 0.05 eV on average (3% of the mean value), and by over 0.1 eV in 1 of 10. In tests, mostly of metals' grain boundaries, a new search in a cell of about twice the area changed the easiest direction's value by 0.15 eV on average (8% of the mean value), and by over 0.1 eV in 7 of 12, and the other direction's by 0.13 eV on average (6% of the mean value), and by over 0.1 eV in 3 of 11. One ordered boundary or interface at 0 K isn't a real one, which is more disordered and has many routes.", "lab_check": "This sort missed its lab check, of migration barriers in oxides. The mean error of r²SCAN was 2.69 eV for 6 measured activation energies, none in HfO₂ (75% of their size, with all of ours too low). Differences between movers in one oxide were off by 2.33 eV, or 166% of their measured size. A measured one can include the cost of forming the defect, which a migration barrier doesn't.", "clean_boundary": {"method": "r²SCAN", "crystal": "monoclinic", "disorientation_deg": 105.18, "energy_J_m2": 0.85, "excess_volume_A": -0.06, "work_of_separation_J_m2": 1.47, "roomiest_hole_radius_A": 2.1, "roomiest_hole_radius_in_the_bulk_A": 2.04, "repeat_in_coincidence_cells": 1, "found_by": "A search of 4,340 trials on interatomic potentials, ranked by the learned PET-MAD, varied the grains' slide, the boundary's number of atoms and its repeat, at the crystal's composition. r²SCAN relaxed the lowest candidates, and this is the lowest of those that ended soundly, or the simplest that ties with it.", "electron's_potential_in_the_upper_grain_over_the_lower_eV": 0.1}, "gap_of_the_perfect_crystal_eV": {"r²SCAN": 4.15, "HSE06": 5.25, "DD-PBE0": 5.58, "PBEsol": 3.64}, "doubts": ["Some of these results are doubtful; see the notes after them."], "in_the_perfect_crystal": [{"defect": "the O interstitial", "searched": {"PET-MAD": {"starts": 114, "forms": 6, "paths": 133}, "r²SCAN": {"forms": 2, "paths": 1, "further_tops_looked_at": 3}}, "forms": [{"form": "A", "O_atom_farthest_off_a_site": {"neighbours_A": {"Zr": [2.08, 2.11, 2.22], "O": [2.37, 2.42, 2.54, 2.61, 2.62]}, "next_atom_beyond_those_A": 2.74, "Voronoi_volume_A3": 11.7, "from_the_nearest_O_site_A": 1.43, "Bader_charge_e": -1.28}, "host_atoms_well_off_their_sites": 2, "levels": {"r²SCAN": {"highest_filled": {"eV": 0.4, "share_near_the_defect": 0.8}, "lowest_empty": {"eV": 4.16, "share_near_the_defect": 0.02}}, "HSE06": {"highest_filled": {"eV": 0.41, "share_near_the_defect": 0.81}, "lowest_empty": {"eV": 5.26, "share_near_the_defect": 0.02}}}, "over_the_lowest_form_eV": {"r²SCAN": 0.0}}, {"form": "B", "O_atom_farthest_off_a_site": {"neighbours_A": {"O": [1.47]}, "next_atom_beyond_those_A": 2.2, "Voronoi_volume_A3": 10.9, "from_the_nearest_O_site_A": 0.79, "Bader_charge_e": -0.71}, "levels": {"r²SCAN": {"highest_filled": {"eV": 4.25, "share_near_the_defect": 0.05}, "lowest_empty": {"eV": 4.34, "share_near_the_defect": 0.08}}}, "over_the_lowest_form_eV": {"r²SCAN": 5.35}}], "main_hops": [{"hop": 1, "between_forms": ["A", "A"], "atoms_that_move_A": [["O", 1.09], ["O", 1.01]], "O_at_the_top": {"neighbours_A": {"Zr": [2.12, 2.13, 2.15], "O": [2.36, 2.44, 2.63]}, "next_atom_beyond_those_A": 2.67, "Voronoi_volume_A3": 12.0, "Bader_charge_e": -1.31}, "levels": {"r²SCAN": {"highest_filled": {"eV": 0.46, "share_near_the_defect": 0.86}, "lowest_empty": {"eV": 4.17, "share_near_the_defect": 0.04}}, "HSE06": {"highest_filled": {"eV": 0.48, "share_near_the_defect": 0.87}, "lowest_empty": {"eV": 5.27, "share_near_the_defect": 0.04}}}, "top_over_its_two_ends_eV": {"r²SCAN": [0.2, 0.2]}, "top_over_the_lowest_form_eV": {"r²SCAN": 0.2}}], "lowest_route_in_any_direction": {"hops_in_a_repeat": 2, "repeat_A": 5.33, "highest_hop": 1, "migration_barrier_eV": {"r²SCAN": 0.2, "HSE06": 0.22, "DD-PBE0": 0.21, "PBEsol": 0.2}}}], "at_the_boundary": [{"defect": "the O interstitial", "searched": {"PET-MAD": {"starts": 299, "forms": 82, "paths": 119}, "r²SCAN": {"forms": 13, "paths": 2, "further_tops_looked_at": 6}}, "forms": [{"form": "A", "O_atom_farthest_off_a_site": {"height_A": 0.41, "neighbours_A": {"Zr": [2.06, 2.11, 2.25], "O": [2.43, 2.44, 2.53, 2.53]}, "next_atom_beyond_those_A": 2.65, "Voronoi_volume_A3": 11.5, "from_the_nearest_O_site_A": 1.91, "Bader_charge_e": -1.3}, "host_atoms_well_off_their_sites": 1, "levels": {"r²SCAN": {"highest_filled": {"eV": 0.36, "share_near_the_defect": 0.7}, "lowest_empty": {"eV": 4.05, "share_near_the_defect": 0.0}}, "HSE06": {"highest_filled": {"eV": 0.39, "share_near_the_defect": 0.71}, "lowest_empty": {"eV": 5.15, "share_near_the_defect": 0.0}}}, "over_the_lowest_form_eV": {"r²SCAN": 0.0}}, {"form": "B", "O_atom_farthest_off_a_site": {"height_A": 0.41, "neighbours_A": {"Zr": [2.05, 2.12, 2.27], "O": [2.42, 2.44, 2.52, 2.54]}, "next_atom_beyond_those_A": 2.61, "Voronoi_volume_A3": 11.4, "from_the_nearest_O_site_A": 1.91, "Bader_charge_e": -1.3}, "host_atoms_well_off_their_sites": 1, "levels": {"r²SCAN": {"highest_filled": {"eV": 0.38, "share_near_the_defect": 0.72}, "lowest_empty": {"eV": 4.05, "share_near_the_defect": 0.0}}}, "over_the_lowest_form_eV": {"r²SCAN": 0.08}}, {"form": "C", "O_atom_farthest_off_a_site": {"height_A": 2.25, "neighbours_A": {"Zr": [2.05, 2.1, 2.26], "O": [2.43, 2.44, 2.53, 2.53]}, "next_atom_beyond_those_A": 2.62, "Voronoi_volume_A3": 11.4, "from_the_nearest_O_site_A": 1.43, "Bader_charge_e": -1.3}, "host_atoms_well_off_their_sites": 5, "levels": {"r²SCAN": {"highest_filled": {"eV": 0.36, "share_near_the_defect": 0.63}, "lowest_empty": {"eV": 4.06, "share_near_the_defect": 0.0}}}, "over_the_lowest_form_eV": {"r²SCAN": 0.41}}, {"form": "D", "O_atom_farthest_off_a_site": {"height_A": 0.41, "neighbours_A": {"Zr": [2.06, 2.14, 2.29, 2.53], "O": [2.42, 2.44, 2.55, 2.56]}, "next_atom_beyond_those_A": 2.7, "Voronoi_volume_A3": 11.6, "from_the_nearest_O_site_A": 1.87, "Bader_charge_e": -1.31}, "host_atoms_well_off_their_sites": 2, "levels": {"r²SCAN": {"highest_filled": {"eV": 0.37, "share_near_the_defect": 0.66}, "lowest_empty": {"eV": 4.06, "share_near_the_defect": 0.0}}}, "over_the_lowest_form_eV": {"r²SCAN": 0.56}}, {"form": "E", "O_atom_farthest_off_a_site": {"height_A": 2.27, "neighbours_A": {"Zr": [2.0, 2.11, 2.14]}, "next_atom_beyond_those_A": 2.41, "Voronoi_volume_A3": 11.4, "from_the_nearest_O_site_A": 1.43, "Bader_charge_e": -1.28}, "host_atoms_well_off_their_sites": 2, "levels": {"r²SCAN": {"highest_filled": {"eV": 0.37, "share_near_the_defect": 0.71}, "lowest_empty": {"eV": 4.07, "share_near_the_defect": 0.0}}}, "over_the_lowest_form_eV": {"r²SCAN": 0.84}}, {"form": "F", "O_atom_farthest_off_a_site": {"height_A": 0.44, "neighbours_A": {"Zr": [2.01, 2.13, 2.24], "O": [2.45, 2.47, 2.5, 2.56]}, "next_atom_beyond_those_A": 2.66, "Voronoi_volume_A3": 11.5, "from_the_nearest_O_site_A": 1.92, "Bader_charge_e": -1.29}, "host_atoms_well_off_their_sites": 2, "levels": {"r²SCAN": {"highest_filled": {"eV": 0.46, "share_near_the_defect": 0.56}, "lowest_empty": {"eV": 4.05, "share_near_the_defect": 0.0}}}, "over_the_lowest_form_eV": {"r²SCAN": 1.45}}, {"form": "G", "O_atom_farthest_off_a_site": {"height_A": 3.28, "neighbours_A": {"Zr": [2.17, 2.18, 2.27, 2.34], "O": [2.36, 2.42, 2.62, 2.62, 2.68]}, "next_atom_beyond_those_A": 2.81, "Voronoi_volume_A3": 11.8, "from_the_nearest_O_site_A": 1.25, "Bader_charge_e": -1.32}, "host_atoms_well_off_their_sites": 2, "levels": {"r²SCAN": {"highest_filled": {"eV": 0.34, "share_near_the_defect": 0.63}, "lowest_empty": {"eV": 4.09, "share_near_the_defect": 0.0}}}, "over_the_lowest_form_eV": {"r²SCAN": 1.83}}, {"form": "H", "O_atom_farthest_off_a_site": {"height_A": 2.6, "neighbours_A": {"Zr": [2.05, 2.11, 2.26], "O": [2.35, 2.49]}, "next_atom_beyond_those_A": 2.62, "Voronoi_volume_A3": 11.9, "from_the_nearest_O_site_A": 1.4, "Bader_charge_e": -1.3}, "host_atoms_well_off_their_sites": 2, "levels": {"r²SCAN": {"highest_filled": {"eV": 0.7, "share_near_the_defect": 0.71}, "lowest_empty": {"eV": 4.09, "share_near_the_defect": 0.0}}}, "over_the_lowest_form_eV": {"r²SCAN": 1.96}}], "main_hops": [{"hop": 1, "between_forms": ["E", "A"], "atoms_that_move_A": [["O", 1.88], ["O", 1.31], ["O", 0.88]], "O_at_the_top": {"height_A": 0.01, "neighbours_A": {"Zr": [1.98, 2.22]}, "next_atom_beyond_those_A": 2.51, "Voronoi_volume_A3": 12.6, "Bader_charge_e": -1.33}, "levels": {"r²SCAN": {"highest_filled": {"eV": 0.51, "share_near_the_defect": 0.83}, "lowest_empty": {"eV": 4.07, "share_near_the_defect": 0.0}}}, "top_over_its_two_ends_eV": {"r²SCAN": [0.23, 1.07]}, "top_over_the_lowest_form_eV": {"r²SCAN": 1.07}}, {"hop": 2, "between_forms": ["E", "A"], "atoms_that_move_A": [["O", 2.29], ["O", 2.17], ["O", 1.47], ["O", 1.39]], "O_at_the_top": {"height_A": 0.26, "neighbours_A": {"Zr": [1.95, 2.05]}, "next_atom_beyond_those_A": 2.3, "Voronoi_volume_A3": 12.0, "Bader_charge_e": -1.3}, "levels": {"r²SCAN": {"highest_filled": {"eV": 0.36, "share_near_the_defect": 0.86}, "lowest_empty": {"eV": 4.08, "share_near_the_defect": 0.0}}, "HSE06": {"highest_filled": {"eV": 0.37, "share_near_the_defect": 0.86}, "lowest_empty": {"eV": 5.18, "share_near_the_defect": 0.0}}}, "top_over_its_two_ends_eV": {"r²SCAN": [0.51, 1.35]}, "top_over_the_lowest_form_eV": {"r²SCAN": 1.35}}], "lowest_route_along_[101]": {"hops_in_a_repeat": 2, "repeat_A": {"[101]": 3.25, "normal to [101]": 6.58}, "highest_hop": 2, "migration_barrier_eV": {"r²SCAN": 1.35, "HSE06": 1.41, "DD-PBE0": 1.39, "PBEsol": 1.28}}, "lowest_route_along_the_normal_to_[101]": {"hops_in_a_repeat": 2, "repeat_A": {"[101]": 3.25, "normal to [101]": 6.58}, "highest_hop": 2, "migration_barrier_eV": {"r²SCAN": 1.35, "HSE06": 1.41, "DD-PBE0": 1.39, "PBEsol": 1.28}}}], "result": {"in the perfect crystal": {"migration_barrier_eV": {"r²SCAN": 0.2, "HSE06": 0.22, "DD-PBE0": 0.21, "PBEsol": 0.2}}, "along [101]": {"migration_barrier_eV": {"r²SCAN": 1.35, "HSE06": 1.41, "DD-PBE0": 1.39, "PBEsol": 1.28}}, "along the normal to [101]": {"migration_barrier_eV": {"r²SCAN": 1.35, "HSE06": 1.41, "DD-PBE0": 1.39, "PBEsol": 1.28}}, "easiest_direction_less_the_perfect_crystal_eV": {"r²SCAN": 1.15, "HSE06": 1.19, "DD-PBE0": 1.17, "PBEsol": 1.08}, "agreement": "The methods agree on the sign. In r²SCAN, HSE06, DD-PBE0 and PBEsol the migration barrier is higher along the boundary. They span 0.11 eV, or 9% of the largest. A charged cell gives no segregation energy, so this doesn't say whether the boundary carries more or less than the crystal. A barrier can be higher only because the defect is bound.", "log10_rates": {"about": "The common logarithm of (kT/h) exp(−E/kT), per second, with that migration barrier as E. The prefactor is assumed, and entropies and correlation are left out, so it may be off by a few powers of ten. It's for a defect that is already there.", "at_400_C": {"easiest direction": {"r²SCAN": 3.0, "HSE06": 2.6, "DD-PBE0": 2.7, "PBEsol": 3.6, "spread": 1.0}, "perfect crystal": {"r²SCAN": 11.6, "HSE06": 11.5, "DD-PBE0": 11.6, "PBEsol": 11.6, "spread": 0.1}}, "at_1000_C": {"easiest direction": {"r²SCAN": 8.1, "HSE06": 7.8, "DD-PBE0": 7.9, "PBEsol": 8.4, "spread": 0.6}, "perfect crystal": {"r²SCAN": 12.6, "HSE06": 12.6, "DD-PBE0": 12.6, "PBEsol": 12.6, "spread": 0.0}}}}, "structures": {"of": "the O interstitial, at the boundary, relaxed in r²SCAN", "cell_A": [[10.3094, -6.578, 0.0], [10.0353, 6.578, 0.0], [3.0369, 1.3184, 31.6269]], "boundary_at_z_A": 15.81, "symbols": "Zr Zr Zr Zr Zr Zr Zr Zr Zr Zr Zr Zr Zr Zr Zr O O O O O O O O O O O O O O O O O O O O O O O O O O O O O O O O O Zr Zr Zr Zr Zr Zr Zr Zr Zr Zr Zr Zr Zr Zr Zr Zr Zr Zr Zr Zr Zr Zr Zr Zr Zr Zr Zr Zr Zr Zr Zr Zr Zr Zr Zr Zr Zr Zr Zr Zr Zr Zr Zr Zr Zr Zr Zr Zr Zr Zr Zr Zr Zr Zr Zr Zr Zr Zr Zr Zr Zr Zr Zr Zr Zr Zr Zr Zr Zr Zr Zr Zr Zr Zr Zr Zr Zr Zr Zr Zr Zr Zr Zr Zr Zr Zr Zr Zr Zr Zr Zr Zr Zr Zr Zr Zr Zr Zr Zr Zr Zr Zr Zr Zr Zr O O O O O O O O O O O O O O O O O O O O O O O O O O O O O O O O O O O O O O O O O O O O O O O O O O O O O O O O O O O O O O O O O O O O O O O O O O O O O O O O O O O O O O O O O O O O O O O O O O O O O O O O O O O O O O O O O O O O O O O O O O O O O O O O O O O O O O O O O O O O O O O O O O O O O O O O O O O O O O O O O O O O O O O O O O O O O O O O O O O O O O O O O O O O O O O O O O O O O O O O O O O O O O O O", "lowest_form_A": [[4.74, 4.85, 0.53], [8.14, 2.15, 29.0], [6.35, 5.11, 29.28], [9.8, 5.69, 29.49], [4.66, 2.11, 29.65], [11.52, 4.85, 0.53], [14.92, 2.15, 29.0], [13.13, 5.11, 29.28], [16.59, 5.69, 29.49], [11.44, 2.11, 29.65], [18.3, 4.85, 0.53], [21.7, 2.15, 29.0], [19.92, 5.11, 29.28], [23.37, 5.69, 29.49], [18.23, 2.11, 29.65], [6.68, 3.96, 0.04], [1.56, 0.5, 0.26], [4.55, 2.66, 0.43], [6.22, 3.06, 28.46], [11.67, 6.52, 28.69], [8.37, 4.24, 29.06], [4.51, 4.2, 29.84], [7.84, 6.51, 29.96], [6.7, 1.3, 30.26], [9.48, 2.33, 30.48], [5.84, 5.93, 31.31], [13.46, 3.96, 0.04], [8.34, 0.5, 0.26], [11.33, 2.66, 0.43], [13.0, 3.06, 28.46], [18.45, 6.52, 28.69], [15.15, 4.24, 29.06], [11.3, 4.2, 29.84], [14.62, 6.51, 29.96], [13.48, 1.3, 30.26], [16.26, 2.33, 30.48], [12.63, 5.93, 31.31], [20.24, 3.96, 0.04], [15.12, 0.5, 0.26], [18.11, 2.66, 0.43], [19.78, 3.06, 28.46], [25.24, 6.52, 28.69], [21.93, 4.24, 29.06], [18.08, 4.2, 29.84], [21.4, 6.51, 29.96], [20.26, 1.3, 30.26], [23.04, 2.33, 30.48], [19.41, 5.93, 31.31], [6.59, 1.86, 0.73], [3.34, 1.17, 1.13], [8.31, 4.82, 1.24], [1.47, 2.4, 3.72], [6.53, 6.0, 4.0], [3.25, 5.36, 4.17], [5.03, 2.42, 4.41], [8.26, 6.56, 6.91], [3.25, 3.61, 7.15], [6.75, 2.95, 7.34], [5.0, 6.58, 7.59], [4.99, 4.14, 10.07], [6.76, 1.19, 10.33], [3.48, 0.53, 10.51], [8.52, 4.16, 10.76], [8.51, 1.72, 13.24], [6.67, 5.28, 13.48], [3.44, 4.65, 13.7], [5.27, 1.68, 13.92], [8.35, 5.74, 16.37], [3.35, 2.4, 16.7], [6.78, 2.91, 16.72], [5.03, 5.79, 17.06], [8.42, 1.58, 19.54], [6.65, 4.53, 19.82], [9.92, 5.21, 19.95], [4.95, 1.55, 20.21], [4.92, 3.97, 22.71], [9.93, 6.92, 22.96], [3.18, 0.99, 23.12], [8.19, 3.95, 23.4], [8.18, 6.36, 25.9], [9.95, 2.71, 26.11], [6.44, 3.39, 26.29], [11.45, 6.33, 26.54], [13.37, 1.86, 0.73], [10.12, 1.18, 1.13], [15.09, 4.82, 1.24], [8.25, 2.4, 3.72], [13.31, 6.0, 4.0], [10.03, 5.36, 4.17], [11.8, 2.42, 4.42], [15.04, 6.56, 6.9], [10.04, 3.61, 7.16], [13.54, 2.95, 7.34], [11.78, 6.59, 7.59], [11.78, 4.15, 10.08], [13.54, 1.2, 10.34], [10.27, 0.56, 10.49], [15.3, 4.16, 10.79], [15.3, 1.72, 13.27], [13.46, 5.39, 13.48], [10.22, 4.69, 13.71], [12.07, 1.71, 13.96], [15.23, 5.77, 16.42], [10.08, 2.15, 16.64], [13.53, 2.8, 16.84], [11.72, 5.69, 17.06], [15.2, 1.58, 19.59], [13.44, 4.54, 19.81], [16.72, 5.2, 19.99], [11.7, 1.55, 20.23], [11.69, 3.97, 22.71], [16.71, 6.92, 22.97], [9.95, 0.99, 23.12], [14.96, 3.94, 23.4], [14.96, 6.36, 25.89], [16.73, 2.71, 26.11], [13.22, 3.39, 26.29], [18.23, 6.33, 26.54], [20.15, 1.86, 0.73], [16.9, 1.17, 1.13], [21.87, 4.82, 1.24], [15.03, 2.4, 3.73], [20.09, 6.0, 4.0], [16.81, 5.36, 4.17], [18.58, 2.42, 4.42], [21.83, 6.56, 6.9], [16.82, 3.61, 7.17], [20.31, 2.95, 7.34], [18.56, 6.58, 7.58], [18.54, 4.13, 10.07], [20.32, 1.2, 10.34], [17.05, 0.53, 10.54], [22.08, 4.17, 10.74], [22.05, 1.72, 13.25], [20.27, 5.38, 13.38], [17.02, 4.7, 13.75], [18.84, 1.69, 13.97], [22.02, 5.79, 16.44], [16.86, 2.26, 16.68], [20.32, 2.76, 16.81], [18.54, 5.75, 17.11], [22.02, 1.54, 19.54], [20.24, 4.51, 19.79], [23.51, 5.2, 19.97], [18.5, 1.54, 20.22], [18.48, 3.96, 22.7], [23.48, 6.92, 22.97], [16.74, 0.99, 23.14], [21.75, 3.94, 23.39], [21.74, 6.36, 25.89], [23.51, 2.71, 26.11], [20.01, 3.39, 26.29], [25.01, 6.33, 26.54], [5.28, 0.3, 1.24], [1.74, 2.64, 1.58], [6.32, 5.72, 1.83], [3.52, 4.88, 2.15], [6.29, 2.34, 2.79], [3.49, 1.48, 3.18], [8.07, 4.61, 3.42], [1.3, 0.35, 3.83], [5.22, 4.47, 4.34], [5.25, 0.21, 4.74], [3.02, 3.32, 4.91], [6.97, 2.52, 5.31], [6.31, 6.48, 5.99], [3.48, 5.63, 6.36], [4.78, 2.21, 6.57], [8.06, 4.51, 6.99], [1.93, 2.05, 7.43], [5.24, 4.37, 7.91], [6.53, 0.92, 8.09], [6.96, 6.68, 8.48], [3.03, 4.02, 9.13], [7.0, 3.21, 9.52], [4.76, 6.37, 9.73], [4.8, 2.1, 10.21], [8.72, 6.21, 10.63], [1.95, 1.95, 11.05], [6.53, 5.07, 11.25], [3.64, 4.39, 11.58], [6.56, 1.52, 12.32], [3.7, 0.81, 12.66], [8.29, 3.9, 12.88], [4.78, 6.23, 13.34], [6.69, 4.56, 15.4], [8.52, 6.1, 14.18], [3.31, 2.55, 14.51], [7.21, 1.97, 14.79], [10.38, 5.49, 15.59], [6.39, 6.9, 15.97], [5.14, 1.39, 16.13], [8.74, 3.64, 16.57], [4.75, 3.7, 17.24], [8.19, 1.33, 17.4], [6.93, 4.96, 17.8], [9.68, 5.86, 18.03], [3.66, 1.57, 18.61], [6.48, 2.5, 19.0], [5.12, 5.97, 19.3], [8.65, 3.63, 19.69], [7.96, 6.09, 20.26], [4.69, 3.76, 20.56], [10.18, 7.23, 20.78], [2.96, 1.51, 21.14], [6.88, 4.02, 21.84], [9.71, 4.89, 22.22], [5.16, 1.76, 22.4], [5.12, 6.02, 22.8], [7.98, 1.89, 23.34], [7.95, 6.16, 23.73], [3.4, 3.02, 23.93], [6.21, 3.91, 24.32], [10.14, 6.41, 24.98], [6.19, 7.25, 25.35], [8.42, 4.16, 25.57], [5.15, 1.84, 25.9], [4.44, 4.27, 26.52], [7.97, 1.96, 26.83], [6.64, 5.42, 27.13], [9.46, 6.31, 27.51], [3.43, 2.0, 28.06], [12.07, 0.3, 1.24], [8.52, 2.64, 1.58], [13.1, 5.72, 1.82], [10.3, 4.88, 2.15], [13.07, 2.33, 2.79], [10.28, 1.48, 3.18], [14.86, 4.61, 3.42], [8.08, 0.35, 3.82], [12.0, 4.47, 4.34], [12.04, 0.21, 4.74], [9.81, 3.32, 4.92], [13.75, 2.53, 5.31], [13.09, 6.47, 5.99], [10.26, 5.63, 6.36], [11.56, 2.2, 6.57], [14.85, 4.51, 7.02], [8.72, 2.05, 7.45], [12.03, 4.37, 7.9], [13.32, 0.92, 8.09], [13.73, 6.71, 8.47], [9.82, 4.05, 9.14], [13.78, 3.22, 9.54], [11.54, 6.36, 9.73], [11.58, 2.1, 10.14], [15.49, 6.19, 10.58], [8.74, 1.96, 11.05], [13.3, 5.08, 11.28], [10.48, 4.24, 11.64], [13.32, 1.58, 12.34], [10.51, 0.84, 12.64], [15.06, 3.91, 12.9], [11.51, 6.25, 13.2], [12.2, 3.82, 13.88], [15.36, 6.05, 14.18], [10.1, 2.58, 14.47], [14.01, 2.0, 14.81], [17.2, 5.53, 15.64], [13.19, 6.06, 15.54], [12.07, 1.36, 16.16], [15.35, 3.7, 16.27], [11.56, 3.63, 17.05], [14.96, 1.41, 17.48], [13.68, 4.87, 17.71], [16.45, 5.87, 18.07], [10.42, 1.6, 18.63], [13.23, 2.5, 19.03], [11.91, 5.94, 19.27], [15.43, 3.64, 19.64], [14.74, 6.08, 20.26], [11.46, 3.76, 20.56], [16.96, 7.23, 20.78], [9.74, 1.48, 21.14], [13.67, 4.0, 21.83], [16.5, 4.88, 22.2], [11.93, 1.76, 22.41], [11.92, 6.02, 22.78], [14.76, 1.89, 23.36], [14.73, 6.16, 23.72], [10.18, 3.01, 23.94], [12.99, 3.91, 24.32], [16.92, 6.41, 24.98], [12.98, 7.25, 25.34], [15.2, 4.16, 25.57], [11.93, 1.83, 25.89], [11.22, 4.27, 26.51], [14.75, 1.96, 26.83], [13.43, 5.42, 27.13], [16.24, 6.3, 27.51], [10.21, 2.0, 28.06], [18.85, 0.3, 1.24], [15.3, 2.63, 1.58], [19.88, 5.72, 1.82], [17.08, 4.88, 2.15], [19.85, 2.34, 2.79], [17.06, 1.48, 3.19], [21.64, 4.62, 3.42], [14.86, 0.35, 3.83], [18.78, 4.47, 4.34], [18.82, 0.21, 4.74], [16.59, 3.32, 4.92], [20.52, 2.52, 5.31], [19.87, 6.48, 5.98], [17.04, 5.63, 6.36], [18.34, 2.2, 6.57], [21.62, 4.51, 6.99], [15.51, 2.05, 7.45], [18.8, 4.37, 7.9], [20.1, 0.92, 8.1], [20.51, 6.69, 8.46], [16.61, 4.02, 9.17], [20.54, 3.23, 9.52], [18.33, 6.35, 9.73], [18.36, 2.09, 10.16], [22.24, 6.22, 10.57], [15.52, 1.94, 11.08], [20.09, 5.08, 11.29], [17.28, 4.26, 11.68], [20.07, 1.69, 12.32], [17.26, 0.8, 12.68], [21.86, 3.91, 12.88], [18.36, 6.25, 13.27], [19.08, 3.89, 14.06], [22.06, 6.05, 14.23], [16.94, 2.64, 14.43], [20.8, 1.95, 14.8], [24.01, 5.46, 15.61], [19.98, 6.56, 15.83], [18.86, 1.39, 16.17], [22.13, 3.71, 16.26], [18.36, 3.66, 17.07], [21.86, 1.35, 17.35], [20.47, 4.85, 17.67], [23.26, 5.91, 18.04], [17.2, 1.66, 18.65], [20.06, 2.45, 18.97], [18.71, 5.93, 19.29], [22.25, 3.62, 19.57], [21.53, 6.06, 20.21], [18.27, 3.75, 20.55], [23.72, 7.23, 20.8], [16.53, 1.51, 21.17], [20.46, 4.01, 21.81], [23.27, 4.89, 22.19], [18.73, 1.76, 22.41], [18.69, 6.02, 22.8], [21.55, 1.89, 23.34], [21.51, 6.16, 23.72], [16.96, 3.02, 23.93], [19.78, 3.9, 24.3], [23.7, 6.4, 24.98], [19.76, 7.25, 25.35], [21.98, 4.16, 25.57], [18.72, 1.84, 25.9], [18.01, 4.27, 26.51], [21.53, 1.96, 26.83], [20.21, 5.42, 27.13], [23.02, 6.31, 27.52], [16.99, 2.0, 28.06], [5.3, 3.68, 13.48]], "top_of_the_easiest_route_A": [[4.74, 4.85, 0.53], [8.14, 2.15, 29.0], [6.35, 5.11, 29.28], [9.8, 5.69, 29.49], [4.66, 2.11, 29.65], [11.52, 4.85, 0.53], [14.92, 2.15, 29.0], [13.13, 5.11, 29.28], [16.59, 5.69, 29.49], [11.44, 2.11, 29.65], [18.3, 4.85, 0.53], [21.7, 2.15, 29.0], [19.92, 5.11, 29.28], [23.37, 5.69, 29.49], [18.23, 2.11, 29.65], [6.68, 3.96, 0.04], [1.56, 0.5, 0.26], [4.55, 2.66, 0.43], [6.22, 3.06, 28.46], [11.67, 6.52, 28.69], [8.37, 4.24, 29.06], [4.51, 4.2, 29.84], [7.84, 6.51, 29.96], [6.7, 1.3, 30.26], [9.48, 2.33, 30.48], [5.84, 5.93, 31.31], [13.46, 3.96, 0.04], [8.34, 0.5, 0.26], [11.33, 2.66, 0.43], [13.0, 3.06, 28.46], [18.45, 6.52, 28.69], [15.15, 4.24, 29.06], [11.3, 4.2, 29.84], [14.62, 6.51, 29.96], [13.48, 1.3, 30.26], [16.26, 2.33, 30.48], [12.63, 5.93, 31.31], [20.24, 3.96, 0.04], [15.12, 0.5, 0.26], [18.11, 2.66, 0.43], [19.78, 3.06, 28.46], [25.24, 6.52, 28.69], [21.93, 4.24, 29.06], [18.08, 4.2, 29.84], [21.4, 6.51, 29.96], [20.26, 1.3, 30.26], [23.04, 2.33, 30.48], [19.41, 5.93, 31.31], [6.59, 1.86, 0.73], [3.34, 1.18, 1.13], [8.31, 4.82, 1.24], [1.45, 2.41, 3.73], [6.51, 6.02, 4.01], [3.23, 5.38, 4.17], [5.01, 2.44, 4.42], [8.22, 6.59, 6.91], [3.23, 3.64, 7.16], [6.72, 2.98, 7.34], [4.96, 6.62, 7.6], [4.97, 4.18, 10.07], [6.73, 1.23, 10.32], [3.46, 0.58, 10.49], [8.47, 4.21, 10.76], [8.48, 1.77, 13.26], [6.68, 5.43, 13.49], [3.43, 4.73, 13.69], [5.27, 1.74, 13.93], [8.43, 5.82, 16.46], [3.34, 2.26, 16.68], [6.74, 2.76, 16.84], [4.99, 5.73, 17.08], [8.45, 1.52, 19.57], [6.68, 4.51, 19.82], [9.97, 5.12, 19.81], [4.94, 1.51, 20.22], [4.93, 3.94, 22.7], [9.94, 6.87, 22.92], [3.19, 0.97, 23.12], [8.21, 3.92, 23.38], [8.19, 6.34, 25.88], [9.96, 2.7, 26.1], [6.45, 3.38, 26.28], [11.45, 6.32, 26.53], [13.37, 1.86, 0.73], [10.12, 1.18, 1.13], [15.09, 4.82, 1.24], [8.24, 2.42, 3.73], [13.3, 6.01, 4.0], [10.01, 5.38, 4.17], [11.79, 2.44, 4.42], [15.02, 6.58, 6.9], [10.01, 3.64, 7.16], [13.51, 2.97, 7.36], [11.75, 6.61, 7.58], [11.74, 4.18, 10.08], [13.5, 1.24, 10.41], [10.24, 0.57, 10.55], [15.24, 4.21, 10.78], [15.19, 1.74, 13.3], [13.44, 5.44, 13.5], [10.18, 4.72, 13.67], [11.94, 1.81, 14.11], [15.3, 5.8, 16.39], [10.14, 2.62, 16.84], [13.76, 2.81, 16.88], [11.74, 5.72, 17.11], [15.27, 1.52, 19.58], [13.44, 4.51, 19.8], [16.75, 5.16, 19.94], [11.72, 1.54, 20.23], [11.71, 3.94, 22.7], [16.73, 6.89, 22.96], [9.97, 0.96, 23.13], [14.99, 3.92, 23.38], [14.97, 6.34, 25.88], [16.74, 2.69, 26.1], [13.23, 3.38, 26.28], [18.23, 6.32, 26.54], [20.15, 1.86, 0.73], [16.9, 1.18, 1.14], [21.87, 4.82, 1.24], [15.02, 2.42, 3.73], [20.08, 6.02, 4.01], [16.8, 5.38, 4.17], [18.57, 2.44, 4.42], [21.8, 6.59, 6.92], [16.79, 3.64, 7.17], [20.29, 2.98, 7.34], [18.54, 6.62, 7.6], [18.51, 4.18, 10.08], [20.29, 1.22, 10.32], [16.99, 0.58, 10.52], [22.05, 4.19, 10.75], [22.04, 1.77, 13.23], [20.25, 5.34, 13.47], [17.0, 4.68, 13.69], [18.8, 1.73, 13.9], [22.02, 5.7, 16.39], [16.99, 2.36, 16.71], [20.32, 2.93, 16.73], [18.67, 5.8, 17.05], [22.01, 1.55, 19.53], [20.25, 4.51, 19.82], [23.51, 5.2, 19.97], [18.58, 1.48, 20.17], [18.5, 3.92, 22.68], [23.51, 6.9, 22.97], [16.77, 0.96, 23.11], [21.77, 3.92, 23.4], [21.75, 6.35, 25.89], [23.52, 2.69, 26.11], [20.01, 3.38, 26.29], [25.02, 6.32, 26.54], [5.28, 0.3, 1.25], [1.73, 2.64, 1.58], [6.31, 5.73, 1.83], [3.51, 4.88, 2.15], [6.28, 2.35, 2.79], [3.48, 1.49, 3.19], [8.06, 4.63, 3.42], [1.28, 0.36, 3.82], [5.2, 4.49, 4.35], [5.24, 0.22, 4.74], [3.0, 3.34, 4.92], [6.95, 2.54, 5.31], [6.27, 6.51, 5.99], [3.45, 5.66, 6.37], [4.76, 2.23, 6.57], [8.03, 4.54, 7.0], [1.92, 2.08, 7.46], [5.21, 4.4, 7.9], [6.51, 0.95, 8.09], [6.91, 6.73, 8.48], [3.01, 4.09, 9.14], [6.97, 3.25, 9.53], [4.72, 6.41, 9.75], [4.77, 2.13, 10.14], [8.65, 6.25, 10.56], [1.93, 1.98, 11.05], [6.48, 5.12, 11.28], [3.68, 4.26, 11.64], [6.5, 1.66, 12.32], [3.69, 0.86, 12.65], [8.21, 3.98, 12.88], [4.72, 6.28, 13.22], [5.42, 3.87, 13.92], [8.58, 6.11, 14.21], [3.3, 2.58, 14.49], [7.17, 1.99, 14.82], [10.38, 5.35, 15.7], [6.42, 6.19, 15.58], [5.19, 1.35, 16.16], [10.84, 4.11, 18.07], [4.78, 3.64, 17.12], [8.27, 1.36, 17.37], [6.88, 4.88, 17.72], [9.51, 6.26, 18.1], [3.67, 1.58, 18.61], [6.47, 2.42, 18.98], [5.14, 5.94, 19.29], [8.62, 3.59, 19.6], [7.97, 6.02, 20.28], [4.71, 3.74, 20.54], [10.21, 7.2, 20.76], [2.98, 1.49, 21.13], [6.9, 3.96, 21.82], [9.74, 4.84, 22.17], [5.17, 1.73, 22.4], [5.15, 6.0, 22.77], [7.99, 1.86, 23.35], [7.97, 6.13, 23.7], [3.41, 3.0, 23.93], [6.23, 3.89, 24.31], [10.15, 6.4, 24.96], [6.21, 7.23, 25.33], [8.43, 4.14, 25.56], [5.16, 1.82, 25.9], [4.45, 4.26, 26.5], [7.97, 1.96, 26.83], [6.65, 5.42, 27.12], [9.46, 6.29, 27.5], [3.43, 2.0, 28.06], [12.06, 0.3, 1.25], [8.51, 2.64, 1.58], [13.1, 5.73, 1.83], [10.29, 4.88, 2.15], [13.06, 2.35, 2.79], [10.26, 1.49, 3.19], [14.85, 4.63, 3.42], [8.07, 0.36, 3.83], [11.99, 4.49, 4.35], [12.02, 0.22, 4.74], [9.79, 3.34, 4.92], [13.73, 2.53, 5.32], [13.06, 6.51, 5.98], [10.24, 5.65, 6.36], [11.54, 2.23, 6.58], [14.82, 4.54, 6.99], [8.7, 2.08, 7.45], [12.0, 4.39, 7.91], [13.28, 0.95, 8.11], [13.7, 6.71, 8.46], [9.79, 4.05, 9.14], [13.74, 3.25, 9.55], [11.51, 6.4, 9.72], [11.55, 2.13, 10.22], [15.45, 6.26, 10.58], [8.72, 1.98, 11.08], [13.28, 5.13, 11.27], [10.41, 4.37, 11.62], [13.25, 1.65, 12.42], [10.47, 0.84, 12.73], [15.03, 3.93, 12.95], [11.52, 6.32, 13.33], [12.18, 3.86, 13.65], [15.38, 6.12, 14.18], [9.99, 2.73, 14.4], [13.92, 1.81, 14.94], [17.28, 5.52, 15.62], [13.23, 6.11, 15.58], [10.8, 0.78, 16.06], [15.45, 3.74, 16.26], [12.0, 3.02, 16.07], [15.17, 1.33, 17.37], [13.65, 4.8, 17.67], [16.5, 5.91, 18.03], [10.42, 1.59, 18.68], [13.27, 2.43, 18.96], [12.0, 6.01, 19.3], [15.47, 3.6, 19.51], [14.76, 6.03, 20.2], [11.53, 3.73, 20.59], [16.96, 7.19, 20.78], [9.74, 1.49, 21.17], [13.72, 3.98, 21.8], [16.51, 4.85, 22.17], [11.95, 1.73, 22.41], [11.94, 5.99, 22.79], [14.79, 1.86, 23.33], [14.75, 6.13, 23.71], [10.19, 2.99, 23.93], [13.02, 3.87, 24.3], [16.93, 6.39, 24.98], [12.99, 7.24, 25.34], [15.22, 4.14, 25.57], [11.94, 1.82, 25.9], [11.24, 4.26, 26.5], [14.76, 1.95, 26.83], [13.43, 5.42, 27.12], [16.24, 6.29, 27.51], [10.21, 2.0, 28.06], [18.84, 0.3, 1.25], [15.29, 2.64, 1.59], [19.88, 5.73, 1.83], [17.08, 4.88, 2.15], [19.84, 2.35, 2.79], [17.04, 1.49, 3.19], [21.63, 4.63, 3.42], [14.85, 0.36, 3.82], [18.77, 4.49, 4.35], [18.8, 0.22, 4.74], [16.57, 3.34, 4.92], [20.51, 2.53, 5.31], [19.85, 6.5, 6.0], [17.02, 5.65, 6.37], [18.32, 2.24, 6.58], [21.6, 4.54, 7.0], [15.47, 2.08, 7.45], [18.77, 4.4, 7.92], [20.06, 0.95, 8.08], [20.5, 6.72, 8.5], [16.55, 4.06, 9.15], [20.52, 3.24, 9.53], [18.29, 6.4, 9.74], [18.31, 2.15, 10.21], [22.25, 6.24, 10.65], [15.46, 1.99, 11.11], [20.06, 5.11, 11.26], [17.17, 4.42, 11.61], [20.1, 1.56, 12.31], [17.23, 0.84, 12.67], [21.83, 3.94, 12.88], [18.34, 6.29, 13.36], [18.87, 3.74, 13.51], [22.14, 6.09, 14.2], [16.86, 2.57, 14.51], [20.74, 2.1, 14.79], [24.0, 5.45, 15.62], [20.08, 4.87, 15.5], [18.75, 1.46, 16.11], [22.24, 3.65, 16.48], [18.32, 3.73, 17.27], [21.86, 1.29, 17.31], [20.54, 4.96, 17.81], [23.27, 5.96, 18.03], [17.27, 1.54, 18.6], [20.1, 2.49, 18.95], [18.71, 5.94, 19.27], [22.27, 3.63, 19.63], [21.55, 6.06, 20.29], [18.28, 3.72, 20.53], [23.77, 7.23, 20.79], [16.57, 1.49, 21.13], [20.48, 3.98, 21.83], [23.3, 4.87, 22.2], [18.75, 1.72, 22.38], [18.7, 5.99, 22.78], [21.56, 1.86, 23.32], [21.53, 6.13, 23.72], [16.99, 2.99, 23.92], [19.79, 3.87, 24.3], [23.72, 6.4, 24.98], [19.76, 7.24, 25.35], [22.0, 4.14, 25.57], [18.72, 1.82, 25.9], [18.02, 4.26, 26.5], [21.53, 1.95, 26.83], [20.21, 5.42, 27.13], [23.03, 6.29, 27.51], [16.99, 2.0, 28.06], [8.46, 3.74, 16.3]]}, "notes_on_the_results": {"doubts": ["For the O interstitial, at the boundary: the two grains differ in potential, which draws its charge to one side, and which a real boundary's space charge would partly screen."]}, "run_times": ["search for forms and paths on the learned potential PET-MAD (361 atoms): 13,321 s on 16 vCPUs (AMD EPYC).", "r²SCAN relaxations of forms, paths and saddles in the DFT code, 87 runs (241 to 361 atoms): 63 to 5,429 s each on 16 vCPUs (AMD EPYC, AMD EPYC 9755, AMD EPYC 9R45, Intel Xeon, Intel Xeon 6975P-C).", "search for forms and paths on the learned potential PET-MAD, 7 runs (241 to 361 atoms): 2 to 7,921 s each on 8 vCPUs (AMD EPYC).", "r²SCAN single point, with a search for lower electronic states, in the DFT code, 10 runs (361 atoms): 39 to 49 s each on one H100.", "HSE06 stresses of the perfect crystal, for its lattice, in the DFT code (12 atoms): 40 s on 16 vCPUs (AMD EPYC).", "HSE06 single point, with a search for lower electronic states, in the DFT code, 2 runs (361 atoms): 125 to 128 s each on one H100.", "r²SCAN electronic permittivity of the perfect crystal (12 atoms): 41 s on 16 vCPUs (AMD EPYC).", "DD-PBE0 stresses of the perfect crystal, for its lattice, in the DFT code (12 atoms): 44 s on 16 vCPUs (AMD EPYC).", "DD-PBE0 single point, with a search for lower electronic states, in the DFT code, 2 runs (361 atoms): 142 to 143 s each on one H100.", "PBEsol stresses of the perfect crystal, for its lattice, in the DFT code (12 atoms): 12 s on 16 vCPUs (AMD EPYC).", "PBEsol single point, with a search for lower electronic states, in the DFT code, 2 runs (361 atoms): 23 s each on one H100.", "r²SCAN single point, with a search for lower electronic states, in the DFT code, 5 runs (240 to 360 atoms): 18 to 41 s each on one H200.", "HSE06 single point, with a search for lower electronic states, in the DFT code, 4 runs (240 to 360 atoms): 51 to 115 s each on one H200.", "DD-PBE0 single point, with a search for lower electronic states, in the DFT code, 4 runs (240 to 360 atoms): 60 to 132 s each on one H200.", "PBEsol single point, with a search for lower electronic states, in the DFT code, 4 runs (240 to 360 atoms): 12 to 29 s each on one H200.", "r²SCAN band edges of the perfect crystal (12 atoms): 7 s on 16 vCPUs (Intel Xeon).", "HSE06 band edges of the perfect crystal (12 atoms): 17 s on 16 vCPUs (AMD EPYC).", "DD-PBE0 band edges of the perfect crystal (12 atoms): 18 s on 16 vCPUs (AMD EPYC).", "PBEsol band edges of the perfect crystal (12 atoms): 7 s on 16 vCPUs (AMD EPYC)."]}